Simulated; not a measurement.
{"series": "Adsorption of AlMe3 on metals with adsorbed O, beyond DFT", "what_changes": "the metal, with its usual cover of O", "about": "These values are gathered from the members' own records, and the series may have further members that aren't given here. A pair of members is compared in the methods that have both. The methods disagree on it if two put it in opposite orders, each by more than any stated margin, and it's otherwise too close to tell if one is within that margin. Signs are counted likewise. A percentage is null where the mean size is within the margin. Agreement between methods doesn't show that they're right.", "quantities": [{"quantity": "adsorption energy, in eV", "methods_and_checks": ["Plane-wave PAW DFT, with one adsorbate in a periodic slab's cell. A learned potential proposed the poses, r²SCAN+rVV10 relaxed the best, and the other functionals took its lowest structure, which they relaxed again on metals and left as it was elsewhere, so another form may be lower in them. Each value is for the lowest structure found in which the adsorbate stays whole, counted from the clean slab and the free adsorbate, and is negative for binding. A member that reacted in every start, or in effect in its lowest structure, is missing. Reactions weren't searched for and no barrier was calculated, so a member with no remark on a lower product may be only metastable too. Members can also differ in their cell, as each one's coverage shows, and unlike surfaces in their slab's thickness and in how fully they're ended. The methods beyond DFT are single points on r²SCAN+rVV10's structures. The RPA takes the whole slab and PBEsol's orbitals, and rSE adds renormalised single excitations. A CCSD(T)-corrected value is RPA+rSE's on the slab, or failing that r²SCAN+rVV10's, plus CCSD(T)'s difference from it on a capped cluster."], "members": [{"member": "Mo(110), with half a layer of O in threefold hollows (2×1)", "note": "0.9 per nm²; Al bonded to the surface's O at 1.85 Å; counted from the monomer, though its vapour can be largely dimers; the search also met a lower product of a reaction, at -2.70 eV in r²SCAN+rVV10; in r²SCAN+rVV10 its class is unchecked against measurements; in RPA its class is unchecked against measurements", "RPA": -1.19, "r²SCAN+rVV10": -1.51, "rev-vdW-DF2": -1.26}, {"member": "Ru(0001), with a quarter layer of O in hcp hollows (2×2)", "note": "1.0 per nm²; Al bonded to the surface's Ru at 2.61 Å, with 1 Al–C bond much stretched; counted from the monomer, though its vapour can be largely dimers; the search also met a lower product of a reaction, at -2.34 eV in r²SCAN+rVV10; in r²SCAN+rVV10 its class is unchecked against measurements; its own record has a doubt; in RPA its class is unchecked against measurements", "RPA": -1.37, "r²SCAN+rVV10": -1.83}, {"member": "W(110), with half a layer of O in threefold hollows (2×1)", "note": "0.9 per nm²; C bonded to the surface's W at 2.30 Å; counted from the monomer, though its vapour can be largely dimers; the search also met a lower product of a reaction, at -2.45 eV in r²SCAN+rVV10; in r²SCAN+rVV10 its class is unchecked against measurements; its own record has a doubt; in RPA its class is unchecked against measurements", "RPA": -1.07, "r²SCAN+rVV10": -1.35}], "agreement": {"margin": 0.05, "all methods": {"on_each_member's_sign": {"agree": 3, "disagree": 0}, "on_each_pair's_order": {"agree": 3, "disagree": 0}}, "r²SCAN+rVV10 against RPA": {"on_each_member's_sign": {"agree": 3, "disagree": 0}, "on_each_pair's_order": {"agree": 3, "disagree": 0}, "mean_difference": -0.353, "mean_absolute_difference_as_percent_of_the_mean_size": 29.2, "mean_absolute_difference_in_changes_between_members_as_percent_of_their_mean_size": 60.0}}}]}